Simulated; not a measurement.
{"property": "nucleation of a metal on a surface: a small cluster, flat against heaped", "metal": "Pd", "atoms": 3, "substrate": "bare AlN(10-10)", "series": ["Pd clusters on bare AlN(10-10), by the number of atoms", "Clusters of 3 atoms on bare AlN(10-10), by the metal", "Clusters of 3 Pd atoms, by the substrate"], "slab": "The slab was cut from the bulk crystal, with 4 bilayers and a bare, relaxed back. The lowest 2 are held. Its cell has 96 atoms.", "method": "Plane-wave PAW DFT, with a dipole correction, a 2×2 k-mesh and 0.03 eV of Gaussian smearing, from which the energies are extrapolated to none. r²SCAN+rVV10 (cutoff 510 eV) chose the structures. PBEsol (510 eV) and rev-vdW-DF2 (510 eV) relaxed those again wherever they give a value, with no wider search. All are on r²SCAN+rVV10's lattice. In the DFT code each final energy had a search for lower electronic states with collinear spins, which doesn't try every magnetic order. There is no spin–orbit, zero-point or thermal term, and no vibrations were calculated. The free atom is in each method's lowest state, which needn't be the real atom's.", "search": "The learned potentials PET-MAD-S v1.6.0 and PET-OMat-S v1.0.0 (with D3) and a third one relaxed 370 random, grown and altered starts, and any that split or came within 4.3 Å of its periodic image was dropped. r²SCAN+rVV10 at 450 eV on a 1×1 k-mesh shifted off Γ began to relax 15 of their low structures, and went on with 10, of which 5 had the full settings. A potential also chose some of the relaxations' steps, but every structure here ends on DFT's own forces (at most 0.06 eV/Å, or 0.08 in the other relaxed methods).", "definitions": "A cluster is heaped if an atom sits on top of others, or stands over 1.2 Å above one and clearly further from the slab, so an upright one counts. Any other is called flat, and can be tilted, puckered or even three-dimensional. Either may be a saddle. One under which a bond of the slab has parted counts apart, as reacted. Reactions, alloying and defects weren't searched for. But for their difference, the energies are of the lower of flat and heaped, and a positive binding is a gain.", "known_errors": "This method missed our own marks against measurements. In r²SCAN+rVV10, dimers' binding on metals had a median error of 47% (0.09 eV; always guessing the measured median gives 34%), too strong in 6 of 14, with the right sign in 10 of 11 changes over 0.1 eV. Lone atoms' binding, nearly all on metals, had a median error of 26% (0.53 eV; always guessing the measured median gives 15%), too strong in 21 of 26, with the right sign in 48 of 62 changes over 0.1 eV. Whether the flat cluster of six is the lower gave the observed wetting in 50 of 59 pairs, and wrongly said 'wets' in 9 and 'does not wet' in 0, while guessing that metals alone are wetted gets 50. No nitride, silica or passivated face was among these. A search of twice the effort from another seed, on 25 random pairs of this sort, ended over 0.1 eV lower for 8 of 129 structures and as much higher for 1 (by at most 1.2 eV, or 11% of that one's binding against free atoms). It found 6 forms that the first hadn't, and missed 3. With a denser mesh (and a metal one layer thicker) or a wider sheet, the binding per atom of 12 clusters of four against free atoms moved by at most 0.09 eV (2%). Heaped less flat moved by at most 0.11 eV (10% of its mean size), but for one case whose new search missed the lowest heap, by 2.0 eV.", "doubts": ["Bulk Pd is magnetic in r²SCAN+rVV10, which the real metal isn't."], "energies_eV": {"heaped less flat, for the whole cluster (positive if flat is lower)": {"r²SCAN+rVV10": 1.32, "PBEsol": 1.39, "rev-vdW-DF2": 1.24}, "binding per atom, against lone adatoms": {"r²SCAN+rVV10": 0.31, "PBEsol": 0.3, "rev-vdW-DF2": 0.22}, "binding of the last atom, against a lone adatom": {"r²SCAN+rVV10": 0.54, "PBEsol": 0.5, "rev-vdW-DF2": 0.31}, "energy per atom over the bulk metal": {"r²SCAN+rVV10": 1.08, "PBEsol": 1.08, "rev-vdW-DF2": 0.97}, "binding per atom, against free atoms": {"r²SCAN+rVV10": 3.36, "PBEsol": 3.37, "rev-vdW-DF2": 3.05}}, "agreement_on_the_sign": {"heaped less flat, for the whole cluster (positive if flat is lower)": "all 3 methods agree", "binding per atom, against lone adatoms": "all 3 methods agree"}, "structures_in_r²SCAN+rVV10": {"surface_cell_ang": [[10.56, 0.0], [-4.69, 8.77]], "flat": {"shape": "planar", "raised_atoms": 0, "distances_between_neighbours_ang": [2.58, 2.73, 2.73], "each_atom's_nearest_in_the_slab_ang": ["Al 2.48, Al 2.48, N 2.75, N 2.75", "N 2.13", "N 2.14"], "heights_over_the_clean_slab's_highest_atom_but_H_ang": [1.92, 1.7, 1.7], "largest_move_of_a_slab_atom_but_H_ang": 0.23, "bader_charge_e": -0.67, "atoms'_Hirshfeld_moments_muB": [0.2, 0.7, 0.7], "moment_of_the_cell_muB": 2.0, "highest_filled_and_lowest_empty_level_on_the_mesh_from_the_vacuum_eV": [-4.85, -4.08], "binding_within_the_cluster_lifted_off_and_frozen_eV": 3.89, "binding_of_that_frozen_cluster_to_the_slab_eV": 6.18, "distance_to_its_periodic_image_ang": 7.7, "atoms_from_its_middle_ang": ["Pd -0.75 1.41 0.15", "Pd 1.51 -0.10 -0.07", "Pd -0.76 -1.31 -0.07"], "nearest_slab_atoms_ang": ["N 2.36 -1.14 -1.74", "N -0.37 -2.59 -1.74", "Al 0.82 1.61 -1.77", "Al -1.80 0.22 -1.77", "N 0.00 3.25 -1.75", "N -2.71 1.80 -1.75", "Al 0.69 -1.30 -2.60", "N -0.18 0.34 -2.74", "Al 3.46 0.16 -2.54", "Al -2.06 -2.79 -2.54", "Al -1.62 3.02 -2.55", "N -2.91 -1.10 -2.60", "N 2.53 1.80 -2.60"]}, "heaped": {"shape": "planar", "raised_atoms": 1, "distances_between_neighbours_ang": [2.54, 2.54, 2.55], "each_atom's_nearest_in_the_slab_ang": ["Al 3.99", "N 2.13, Al 2.38", "N 2.13, Al 2.38"], "heights_over_the_clean_slab's_highest_atom_but_H_ang": [3.61, 1.97, 1.97], "largest_move_of_a_slab_atom_but_H_ang": 0.17, "bader_charge_e": -0.5, "atoms'_Hirshfeld_moments_muB": [-0.7, -0.5, -0.5], "moment_of_the_cell_muB": -2.0, "highest_filled_and_lowest_empty_level_on_the_mesh_from_the_vacuum_eV": [-4.94, -4.12], "binding_within_the_cluster_lifted_off_and_frozen_eV": 4.17, "binding_of_that_frozen_cluster_to_the_slab_eV": 4.59, "distance_to_its_periodic_image_ang": 8.4, "atoms_from_its_middle_ang": ["Pd 0.46 -0.86 1.09", "Pd 0.90 1.03 -0.55", "Pd -1.35 -0.17 -0.55"], "nearest_slab_atoms_ang": ["N -1.90 0.26 -2.56", "N 0.85 1.73 -2.56", "Al -1.00 -1.36 -2.58", "Al 1.69 0.08 -2.58", "Al -0.81 1.51 -3.33"]}}, "lone_adatom": {"binding_against_the_free_atom_eV": {"r²SCAN+rVV10": 3.05, "PBEsol": 3.06, "rev-vdW-DF2": 2.83}, "in_r²SCAN+rVV10": {"each_atom's_nearest_in_the_slab_ang": ["N 2.07"], "heights_over_the_clean_slab's_highest_atom_but_H_ang": [1.66], "largest_move_of_a_slab_atom_but_H_ang": 0.22, "bader_charge_e": -0.26, "atoms'_Hirshfeld_moments_muB": [0.0], "moment_of_the_cell_muB": 0.0, "highest_filled_and_lowest_empty_level_on_the_mesh_from_the_vacuum_eV": [-4.93, -3.07]}}, "free_atom's_unpaired_electrons": {"r²SCAN+rVV10": 0.0, "PBEsol": 0.0, "rev-vdW-DF2": 0.0, "HSE06+D3(BJ)": 0.0}, "bulk_metal_cohesive_energy_eV": {"r²SCAN+rVV10": 4.44, "PBEsol": 4.44, "rev-vdW-DF2": 4.02}, "clean_slab_in_r²SCAN+rVV10": {"band_edges_from_the_vacuum_on_a_2x2_mesh_through_Gamma_eV": [-5.83, -2.68]}, "other_runs": "Those of the lone adatom, the clean slab and the other references are in this pair's record of two atoms, and each smaller cluster's in its own.", "run_times": ["relaxations with a learned potential, and not DFT, 4 runs (99 atoms): 1 to 8 s each on one shared H100.", "search for a cluster's structures on the learned potential PET-MAD-S v1.6.0 (99 atoms): 398 s on 8 vCPUs (AMD EPYC).", "search for a cluster's structures on the learned potential PET-OMat-S v1.0.0 (99 atoms): 380 s on 8 vCPUs (AMD EPYC).", "r²SCAN+rVV10 points of a first look at a cluster, in the DFT code, 6 runs (99 atoms): 83 to 115 s each on 8 vCPUs (AMD EPYC, AMD EPYC 9755, Intel Xeon).", "r²SCAN+rVV10 points of a first look at a cluster (first steps chosen on PET-OMat-S v1.0.0, corrected to them), in the DFT code, 5 runs (99 atoms): 69 to 162 s each on 8 vCPUs (AMD EPYC, AMD EPYC 9755, Intel Xeon).", "r²SCAN+rVV10 points of a first look at a cluster (first steps chosen on PET-MAD-S v1.6.0, corrected to them), in the DFT code, 4 runs (99 atoms): 96 to 172 s each on 8 vCPUs (AMD EPYC 9755, Intel Xeon).", "r²SCAN+rVV10 points that relax a cluster (first steps chosen on PET-MAD-S v1.6.0, corrected to them), in the DFT code, 3 runs (99 atoms): 49 to 167 s each on 8 vCPUs (AMD EPYC, AMD EPYC 9755, Intel Xeon).", "r²SCAN+rVV10 points that relax a cluster, in the DFT code, 4 runs (99 atoms): 17 to 92 s each on 8 vCPUs (AMD EPYC, AMD EPYC 9755, Intel Xeon).", "r²SCAN+rVV10 points that relax a cluster (first steps chosen on PET-OMat-S v1.0.0, corrected to them), in the DFT code, 2 runs (99 atoms): 776 to 1,459 s each on 8 vCPUs (AMD EPYC 9755, Intel Xeon).", "r²SCAN+rVV10 points that relax a cluster, with the search for lower states (first steps chosen on PET-OMat-S v1.0.0, corrected to them), in the DFT code, 2 runs (99 atoms): 567 to 868 s each on 16 vCPUs (Intel Xeon).", "r²SCAN+rVV10 points that relax a cluster, with the search for lower states (first steps chosen on PET-MAD-S v1.6.0, corrected to them), in the DFT code, 2 runs (99 atoms): 261 to 705 s each on 16 vCPUs (Intel Xeon, Intel Xeon 6975P-C).", "r²SCAN+rVV10 points that relax a cluster, with the search for lower states, in the DFT code (99 atoms): 289 s on 16 vCPUs (Intel Xeon).", "PBEsol points that relax a cluster, with the search for lower states (first steps chosen on PET-OMat-S v1.0.0, corrected to them), in the DFT code (99 atoms): 254 s on 16 vCPUs (Intel Xeon 6975P-C).", "rev-vdW-DF2 points that relax a cluster, with the search for lower states (first steps chosen on PET-OMat-S v1.0.0, corrected to them), in the DFT code (99 atoms): 228 s on 16 vCPUs (Intel Xeon 6975P-C).", "r²SCAN+rVV10 single points of a cluster lifted off its slab, with the search for lower states, in the DFT code, 2 runs (3 atoms): 272 to 473 s each on 8 vCPUs (AMD EPYC 9755, Intel Xeon).", "PBEsol points that relax a cluster, with the search for lower states (first steps chosen on PET-MAD-S v1.6.0, corrected to them), in the DFT code (99 atoms): 160 s on 16 vCPUs (Intel Xeon).", "rev-vdW-DF2 points that relax a cluster, with the search for lower states (first steps chosen on PET-MAD-S v1.6.0, corrected to them), in the DFT code (99 atoms): 613 s on 16 vCPUs (Intel Xeon 6975P-C)."]}